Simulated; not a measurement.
{"material": "I4₁/amd YSi₂(001) on F-43m GaN(100)", "family": "metals on semiconductors and insulators", "design": {"substrate": "GaN F-43m", "film": "YSi2", "fit": 1}, "method": "One abrupt interface between two stoichiometric slabs in vacuum, at 0 K, with the film strained to the substrate. Indices are on the axes of each space group's standard setting. Each crystal was relaxed beforehand in r²SCAN+rVV10 in VASP. The learned potential PET-MAD ranked its faces and endings, and with D3 chose the arrangement, and but for magnetic metals and some other magnets set the film's thinning and inner displacements and each slab's far face, which DFT holds as they are. r²SCAN+rVV10 in our DFT code (PAW, 480 eV, dipole correction) relaxed up to 6 Å on each side of the interface, and the same atoms of each slab alone, for up to three pairs of endings. The values are those of the pair with the highest work of separation less the cost of its two cuts, which is the potential's less what the bare slabs gain in DFT. Band edges are those of the unstrained bulk crystals in HSE06, plus any spin–orbit shift from r²SCAN in VASP, lined up by the atoms' potentials in each slab's middle, and followed to the interface along any field there.", "check_against_measurements": {"summary": "The barriers were compared with published measurements on 249 pairs, whatever face was measured and with a pair's two barriers related by its measured gap, and were 0.45 eV off for electrons and 0.53 for holes (root mean square), with the largest misses on wide gaps. Their differences between two substrates under one metal beat predicting none, though for electrons only narrowly without the gaps of over 5 eV, but those between two metals on one substrate didn't: they were 0.44 eV off against 0.38, though 70% of those measured at 0.2 eV or more had the right sign. The works were compared with those of 62 pairs, mostly from liquid drops on ceramics or glass and then raised by 28% (the median by which the solid metals' calculated surface energies exceed their liquids' measured surface tensions), and were 0.76 J/m² too high on average, most of all on nitrides, SiC and diamond, and their differences were worse than predicting none (1.04 against 0.54 J/m²). The dipole is unchecked. Where two metals' barriers were calculated to differ by 0.65 eV or more, the measured difference was typically a third of that, so a ranking of metals is the calculation's, and may not hold in real contacts. The 25 electron barriers that were calculated at 0.6 eV or less, with 1.5 eV or more for holes, were 0.5 eV too low on average. About a fifth of the library was added after this comparison: most of its magnets, ordered alloys and semimetals, every crystal of over 24 atoms, and those with Pr, Nd or a noble gas. Eleven electron barriers with those metals, seven of them Cr's, were then 0.77 eV off, or 0.43 without Cr on BN, which was 2.2 eV too low. Three more were stopped unfinished.", "properties": {"electron barrier": {"bar": "missed, with an error in a change of substrate of 0.63 eV, against a bar of 0.40 and 1.31 for predicting no change", "least_change_taken_as_resolved": "0.65 eV"}, "hole barrier": {"bar": "missed, with an error in a change of substrate of 0.80 eV, against a bar of 0.40 and 1.71 for predicting no change", "least_change_taken_as_resolved": "0.8 eV"}}, "failed": {"a barrier's change between two metals on one substrate": "an error of 0.44 eV, against a bar of 0.40 and 0.38 for predicting no change", "work of separation": "an error in a change of 1.04 J/m², against a bar of 0.45 and 0.54 for predicting no change"}}, "known_limit": "Against measurements of liquid metals on crystals with a gap, this method's works of separation did worse than predicting no change. They are those of ideal, clean faces, and can be many times the measured ones, above all on diamond, SiC and nitrides. Our DFT code often warns that a k-mesh, which is shifted off Γ, lacks the crystal's symmetry. For 107 bulk crystals with that warning, the HSE06 gaps were within 0.1 eV of VASP's. Its effect on the slabs is untested.", "warnings": ["Nothing tests how far the two crystals would react in time, or whether this interface could be grown. Other faces, endings or oxygen contents can give very different values."], "caution": "Some of these results are doubtful; see the notes after them.", "substrate": {"formula": "GaN", "space_group": "F-43m", "lattice_lengths_A": [4.497, 4.497, 4.497], "face": "(100)", "cells_in_the_ending": 2, "outer_planes_before_relaxing": "Ga, N₂ at 1.1 Å, Ga₂ at 2.2 Å", "on_the_relaxed_bare_face": "each element's outermost atom lies at a depth of 0.0 Å for Ga and 0.6 Å for N", "hse06_gap_eV": 3.0, "r2scan_rvv10_gap_without_spin_orbit_coupling_eV": 2.14, "spin_orbit_coupling_included": true, "bare_ionisation_energy_eV": 5.44, "bare_electron_affinity_eV": 2.44}, "film": {"formula": "YSi2", "space_group": "I4_1/amd", "lattice_lengths_A": [3.953, 3.953, 14.593], "face": "(001)", "cells_in_the_ending": 1, "outer_planes_before_relaxing": "Si, Y at 1.2 Å, Si at 2.4 Å", "on_the_relaxed_bare_face": "each element's outermost atom lies at a depth of 0.0 Å for Si and 1.1 Å for Y", "note": "The lattice lengths are the unstrained crystal's, and the bare levels the strained film's.", "bare_work_function_eV": 4.58}, "fit": "5 cells of YSi₂(001) on 8 of GaN(100), with [120] along [001], in 80.9 Å² and 204 atoms; the film is strained by +1.8% and +1.8% in the plane and −2.7% along its normal", "values": {"electron_barrier_eV": 0.34, "hole_barrier_eV": 2.66, "work_of_separation_J_per_m2": 3.53, "shortest_distance_across_A": 1.8, "interface_dipole_eV": 1.8}, "standard_errors": {}, "definitions": {"electron_barrier_eV": "The substrate's conduction edge less the Fermi level.", "hole_barrier_eV": "The Fermi level less the substrate's valence edge.", "work_of_separation_J_per_m2": "The energy to part the interface into two relaxed slabs, with the film still strained.", "shortest_distance_across_A": "The shortest distance between an atom of the substrate and one of the film.", "interface_dipole_eV": "How far joining raises the film's levels against the substrate's, from where a common vacuum level puts them."}, "search": ["the learned potential PET-MAD, with D3's dispersion, relaxed 32 placings of 2 pairs of endings, and has a work of separation of 3.50 J/m² for this one", "GaN(100) is made neutral by a partly filled outer plane, and ends, before relaxing and in 2 cells of its face, in Ga, N₂ at 1.1 Å, Ga₂ at 2.2 Å", "YSi₂ ends, before relaxing and in one cell of its face, in Si, Y at 1.2 Å, Si at 2.4 Å"], "other_endings": ["in the same DFT with GaN ending in N, Ga₂ at 1.1 Å, N₂ at 2.2 Å, which ranks 0.36 J/m² behind: electron barrier 0.77 eV, hole barrier 2.24 eV, dipole −2.42 eV and work of separation 3.53 J/m², with a bare ionisation energy of 9.23 eV for GaN and Si–N nearest across (its joined cell's furthest atom, of Si, moved 1.88 Å; less sure, for states deep in a bare slab's gap and a rearranged joined cell)"], "bonding": "shortest distance across 1.80 Å (Si–N, the film's atom first); contacts within 1.17 times their covalent radii and 0.7 Å of both atoms' shortest: Si–N 7.4 per nm² at 1.80–1.88 Å, Y–N 2.5 per nm² at 2.25–2.31 Å, Si–Ga 2.5 per nm² at 2.36–2.50 Å, Y–Ga 4.9 per nm² at 2.80–3.12 Å", "structure": {"cell_A": [[6.359, 6.359, 0.0], [-6.359, 6.359, 0.0], [0.0, 0.0, 48.0]], "symbols": "Ga N N Ga Ga N N Ga Ga N N Ga Ga N N Ga Ga N N Ga Ga N N Ga Ga N N Ga Ga N N Ga Ga N N Ga Ga N N Ga Ga N N Ga Ga N N Ga Ga N N Ga Ga N N Ga Ga N N Ga Ga N N Ga Ga N N Ga Ga N N Ga Ga N N Ga Ga N N Ga Ga N N Ga Ga N N Ga Ga N N Ga Ga N N Ga Ga N N Ga Ga N N Ga Ga N N Ga Ga N N Ga Ga N N Ga Ga N N Ga Ga N N Ga Ga N N Ga Ga N N Ga Ga N N Ga Ga N N Ga Ga N N Ga Si Y Si Si Y Si Si Y Si Si Y Si Si Y Si Si Y Si Si Y Si Si Y Si Si Y Si Si Y Si Si Y Si Si Y Si Si Y Si Si Y Si Si Y Si Si Y Si Si Y Si Si Y Si Si Y Si Si Y Si", "substrate_atoms": 144, "positions_from_the_learned_potential_A": [[-1.59, 4.77, 7.15], [-0.08, 1.59, 7.72], [0.08, 4.77, 7.72], [-3.18, 3.18, 8.85], [0.0, 3.18, 8.85], [1.59, 3.18, 9.98], [-1.59, 3.18, 9.98], [1.59, 1.59, 11.1], [1.59, 4.77, 11.1], [0.0, 1.59, 12.22], [0.0, 4.77, 12.22], [3.18, 3.18, 13.34], [-0.0, 3.18, 13.34], [1.59, 3.18, 14.47], [-1.59, 3.18, 14.47], [-1.59, 4.77, 15.59], [-1.59, 1.59, 15.59], [-0.0, 1.59, 16.71], [-0.0, 4.77, 16.71], [-3.18, 3.18, 17.84], [0.0, 3.18, 17.84], [1.59, 3.18, 18.96], [-1.59, 3.18, 18.96], [1.59, 1.59, 20.09], [1.59, 4.77, 20.09], [0.0, 1.6, 21.22], [0.0, 4.76, 21.21], [3.16, 9.54, 22.31], [0.03, 3.18, 22.33], [1.6, 3.18, 23.51], [-1.58, 3.19, 23.42], [-1.63, 4.77, 24.51], [-1.59, 1.59, 24.48], [-0.04, 1.54, 25.7], [-0.06, 4.85, 25.68], [-0.44, 3.17, 26.83], [-4.77, 7.95, 7.15], [-3.26, 4.77, 7.72], [-3.1, 7.95, 7.72], [-0.0, 0.0, 8.85], [-3.18, 6.36, 8.85], [-1.59, 6.36, 9.98], [-4.77, 6.36, 9.98], [-1.59, 4.77, 11.1], [-1.59, 7.95, 11.1], [-3.18, 4.77, 12.22], [-3.18, 7.95, 12.22], [-0.0, 6.36, 13.34], [-3.18, 6.36, 13.34], [-1.59, 6.36, 14.47], [-4.77, 6.36, 14.47], [1.59, 1.59, 15.59], [-4.77, 4.77, 15.59], [-3.18, 4.77, 16.71], [-3.18, 7.95, 16.71], [-6.36, 6.36, 17.84], [-3.18, 6.36, 17.84], [-1.59, 6.36, 18.96], [-4.77, 6.36, 18.96], [-1.59, 4.77, 20.09], [-1.59, 7.95, 20.09], [-3.18, 4.77, 21.21], [-3.18, 7.96, 21.22], [-6.34, 6.36, 22.32], [-3.19, 6.37, 22.31], [-1.61, 6.36, 23.43], [-4.76, 6.39, 23.46], [-4.73, 7.95, 24.63], [-4.77, 4.8, 24.55], [-3.19, 4.65, 25.7], [-3.15, 7.89, 25.76], [-3.07, 6.26, 26.95], [1.59, 7.95, 7.15], [3.1, 4.77, 7.72], [3.26, 7.95, 7.72], [-0.0, 6.36, 8.85], [3.18, 6.36, 8.85], [4.77, 6.36, 9.98], [1.59, 6.36, 9.98], [4.77, 4.77, 11.1], [-1.59, 1.59, 11.1], [3.18, 4.77, 12.22], [3.18, 7.95, 12.22], [6.36, 6.36, 13.34], [3.18, 6.36, 13.34], [4.77, 6.36, 14.47], [1.59, 6.36, 14.47], [1.59, 7.95, 15.59], [1.59, 4.77, 15.59], [3.18, 4.77, 16.71], [3.18, 7.95, 16.71], [0.0, 6.36, 17.84], [3.18, 6.36, 17.84], [4.77, 6.36, 18.96], [1.59, 6.36, 18.96], [4.77, 4.77, 20.09], [4.77, 7.95, 20.09], [3.18, 4.75, 21.21], [3.17, 7.95, 21.22], [0.0, 6.35, 22.32], [3.17, 6.34, 22.31], [4.77, 6.35, 23.42], [1.59, 6.32, 23.45], [1.58, 7.91, 24.52], [1.63, 4.77, 24.64], [3.24, 4.79, 25.75], [3.17, 8.02, 25.62], [3.6, 6.43, 26.79], [-1.59, 11.13, 7.15], [-0.08, 7.95, 7.72], [0.08, 11.13, 7.72], [3.18, 3.18, 8.85], [0.0, 9.54, 8.85], [1.59, 9.54, 9.98], [-1.59, 9.54, 9.98], [1.59, 7.95, 11.1], [-4.77, 4.77, 11.1], [-0.0, 7.95, 12.22], [0.0, 11.13, 12.22], [3.18, 9.54, 13.34], [-0.0, 9.54, 13.34], [1.59, 9.54, 14.47], [-1.59, 9.54, 14.47], [-1.59, 11.13, 15.59], [-1.59, 7.95, 15.59], [-0.0, 7.95, 16.71], [-0.0, 11.13, 16.71], [-3.18, 9.54, 17.84], [-0.0, 9.54, 17.84], [1.59, 9.54, 18.96], [-1.59, 9.54, 18.96], [1.59, 7.95, 20.09], [1.59, 11.13, 20.09], [-0.0, 7.94, 21.22], [0.0, 11.13, 21.22], [3.18, 3.18, 22.35], [-0.01, 9.54, 22.32], [1.57, 9.54, 23.47], [-1.58, 9.53, 23.48], [4.78, 4.78, 24.55], [-1.62, 7.93, 24.56], [-0.0, 7.82, 25.69], [0.01, 11.28, 25.71], [0.32, 9.57, 26.83], [-0.48, 1.13, 40.85], [2.07, 2.4, 39.77], [-0.47, 1.13, 38.57], [-4.92, 6.85, 37.36], [0.17, 3.03, 36.18], [-4.92, 6.85, 35.07], [2.07, 2.4, 33.88], [-0.48, 1.12, 32.76], [2.15, 2.49, 31.59], [0.14, 3.03, 30.51], [-4.93, 6.9, 29.37], [3.1, 9.47, 26.66], [-3.02, 6.22, 40.85], [-0.47, 7.49, 39.77], [-3.01, 6.22, 38.57], [-1.1, 5.58, 37.36], [-2.37, 8.12, 36.18], [-1.1, 5.58, 35.07], [-0.47, 7.49, 33.88], [-3.03, 6.22, 32.74], [-0.57, 7.45, 31.57], [-2.37, 8.28, 30.21], [-1.25, 5.65, 29.35], [1.11, 3.67, 28.56], [-1.75, 10.03, 40.85], [0.8, 11.3, 39.77], [-1.74, 10.03, 38.57], [0.17, 9.39, 37.36], [5.26, 5.58, 36.18], [0.17, 9.39, 35.07], [0.8, 11.3, 33.88], [-1.72, 10.03, 32.75], [0.77, 11.37, 31.57], [5.24, 5.48, 30.2], [0.29, 9.34, 29.6], [1.62, 6.03, 28.29], [2.07, 8.76, 40.85], [-1.75, 3.67, 39.77], [2.08, 8.76, 38.57], [3.98, 8.12, 37.36], [-3.65, 4.31, 36.18], [3.99, 8.12, 35.07], [-1.74, 3.67, 33.88], [2.08, 8.77, 32.75], [-1.81, 3.72, 31.57], [-3.67, 4.36, 30.28], [3.99, 8.1, 29.36], [6.28, 6.43, 26.76], [0.79, 4.94, 40.85], [3.34, 6.22, 39.77], [0.8, 4.95, 38.57], [2.71, 4.3, 37.36], [1.44, 6.85, 36.18], [2.71, 4.31, 35.07], [3.35, 6.21, 33.88], [0.79, 4.94, 32.81], [3.4, 6.09, 31.56], [1.44, 6.8, 30.48], [-2.76, 9.49, 27.27], [-0.21, 6.34, 26.66]], "relaxed_positions_A": [[-1.59, 4.77, 7.15], [-0.08, 1.59, 7.72], [0.08, 4.77, 7.72], [-3.18, 3.18, 8.85], [0.0, 3.18, 8.85], [1.59, 3.18, 9.98], [-1.59, 3.18, 9.98], [1.59, 1.59, 11.1], [1.59, 4.77, 11.1], [0.0, 1.59, 12.22], [0.0, 4.77, 12.22], [3.18, 3.18, 13.34], [0.0, 3.18, 13.34], [1.59, 3.18, 14.47], [-1.59, 3.18, 14.47], [-1.59, 4.77, 15.59], [-1.59, 1.59, 15.59], [0.0, 1.59, 16.71], [0.0, 4.77, 16.71], [-3.18, 3.18, 17.84], [0.0, 3.18, 17.84], [1.59, 3.18, 18.96], [-1.59, 3.18, 18.96], [1.59, 1.59, 20.09], [1.59, 4.77, 20.09], [0.01, 1.6, 21.21], [0.0, 4.77, 21.2], [3.16, 9.55, 22.33], [0.03, 3.19, 22.33], [1.6, 3.18, 23.5], [-1.58, 3.2, 23.42], [-1.63, 4.79, 24.52], [-1.59, 1.59, 24.49], [-0.05, 1.56, 25.7], [-0.05, 4.87, 25.67], [-0.44, 3.21, 26.82], [-4.77, 7.95, 7.15], [-3.26, 4.77, 7.72], [-3.1, 7.95, 7.72], [-0.0, 0.0, 8.85], [-3.18, 6.36, 8.85], [-1.59, 6.36, 9.98], [-4.77, 6.36, 9.98], [-1.59, 4.77, 11.1], [-1.59, 7.95, 11.1], [-3.18, 4.77, 12.22], [-3.18, 7.95, 12.22], [0.0, 6.36, 13.34], [-3.18, 6.36, 13.34], [-1.59, 6.36, 14.47], [-4.77, 6.36, 14.47], [1.59, 1.59, 15.59], [-4.77, 4.77, 15.59], [-3.18, 4.77, 16.71], [-3.18, 7.95, 16.71], [-6.36, 6.36, 17.84], [-3.18, 6.36, 17.84], [-1.59, 6.36, 18.96], [-4.77, 6.36, 18.96], [-1.59, 4.77, 20.09], [-1.59, 7.95, 20.09], [-3.19, 4.77, 21.21], [-3.18, 7.96, 21.21], [-6.35, 6.36, 22.33], [-3.2, 6.37, 22.31], [-1.61, 6.37, 23.42], [-4.76, 6.39, 23.46], [-4.74, 7.96, 24.65], [-4.77, 4.82, 24.58], [-3.18, 4.66, 25.71], [-3.14, 7.88, 25.74], [-3.06, 6.29, 26.99], [1.59, 7.95, 7.15], [3.1, 4.77, 7.72], [3.26, 7.95, 7.72], [-0.0, 6.36, 8.85], [3.18, 6.36, 8.85], [4.77, 6.36, 9.98], [1.59, 6.36, 9.98], [4.77, 4.77, 11.1], [-1.59, 1.59, 11.1], [3.18, 4.77, 12.22], [3.18, 7.95, 12.22], [6.36, 6.36, 13.34], [3.18, 6.36, 13.34], [4.77, 6.36, 14.47], [1.59, 6.36, 14.47], [1.59, 7.95, 15.59], [1.59, 4.77, 15.59], [3.18, 4.77, 16.71], [3.18, 7.95, 16.71], [0.0, 6.36, 17.84], [3.18, 6.36, 17.84], [4.77, 6.36, 18.96], [1.59, 6.36, 18.96], [4.77, 4.77, 20.09], [4.77, 7.95, 20.09], [3.18, 4.76, 21.21], [3.18, 7.95, 21.21], [0.0, 6.35, 22.32], [3.18, 6.35, 22.31], [4.77, 6.35, 23.42], [1.6, 6.33, 23.44], [1.58, 7.92, 24.53], [1.63, 4.77, 24.64], [3.24, 4.79, 25.73], [3.18, 8.03, 25.6], [3.57, 6.42, 26.79], [-1.59, 11.13, 7.15], [-0.08, 7.95, 7.72], [0.08, 11.13, 7.72], [3.18, 3.18, 8.85], [0.0, 9.54, 8.85], [1.59, 9.54, 9.98], [-1.59, 9.54, 9.98], [1.59, 7.95, 11.1], [-4.77, 4.77, 11.1], [0.0, 7.95, 12.22], [0.0, 11.13, 12.22], [3.18, 9.54, 13.34], [0.0, 9.54, 13.34], [1.59, 9.54, 14.47], [-1.59, 9.54, 14.47], [-1.59, 11.13, 15.59], [-1.59, 7.95, 15.59], [0.0, 7.95, 16.71], [0.0, 11.13, 16.71], [-3.18, 9.54, 17.84], [0.0, 9.54, 17.84], [1.59, 9.54, 18.96], [-1.59, 9.54, 18.96], [1.59, 7.95, 20.09], [1.59, 11.13, 20.09], [0.0, 7.95, 21.21], [0.0, 11.13, 21.21], [3.17, 3.18, 22.35], [-0.0, 9.54, 22.32], [1.57, 9.56, 23.47], [-1.58, 9.54, 23.46], [4.77, 4.78, 24.56], [-1.62, 7.94, 24.56], [0.01, 7.84, 25.68], [0.0, 11.29, 25.72], [0.26, 9.59, 26.85], [-0.48, 1.09, 40.87], [2.07, 2.36, 39.79], [-0.47, 1.09, 38.59], [-4.92, 6.81, 37.38], [0.16, 3.0, 36.2], [-4.92, 6.81, 35.09], [2.07, 2.36, 33.9], [-0.48, 1.08, 32.77], [2.16, 2.46, 31.61], [0.12, 3.0, 30.53], [-4.91, 6.84, 29.44], [3.14, 9.48, 26.68], [-3.03, 6.18, 40.87], [-0.48, 7.45, 39.79], [-3.02, 6.18, 38.59], [-1.11, 5.54, 37.38], [-2.38, 8.08, 36.2], [-1.11, 5.54, 35.09], [-0.47, 7.45, 33.9], [-3.02, 6.17, 32.74], [-0.55, 7.43, 31.59], [-2.36, 8.24, 30.27], [-1.2, 5.61, 29.4], [1.1, 3.65, 28.56], [-1.76, 9.99, 40.87], [0.79, 11.27, 39.79], [-1.74, 10.0, 38.59], [0.16, 9.35, 37.38], [5.25, 5.54, 36.2], [0.16, 9.36, 35.09], [0.8, 11.26, 33.9], [-1.71, 10.0, 32.78], [0.81, 11.32, 31.59], [5.26, 5.45, 30.26], [0.29, 9.3, 29.64], [1.61, 5.98, 28.29], [2.06, 8.72, 40.87], [-1.75, 3.64, 39.79], [2.07, 8.72, 38.59], [3.98, 8.08, 37.38], [-3.65, 4.27, 36.2], [3.98, 8.09, 35.09], [-1.75, 3.63, 33.9], [2.09, 8.74, 32.75], [-1.83, 3.67, 31.58], [-3.66, 4.32, 30.26], [4.0, 8.04, 29.41], [6.23, 6.45, 26.81], [0.79, 4.91, 40.87], [3.34, 6.18, 39.79], [0.8, 4.91, 38.59], [2.71, 4.27, 37.38], [1.44, 6.81, 36.2], [2.71, 4.27, 35.09], [3.34, 6.18, 33.9], [0.78, 4.9, 32.81], [3.4, 6.03, 31.56], [1.46, 6.77, 30.49], [-2.8, 9.47, 27.29], [-0.21, 6.36, 26.69]], "largest_force_eV_per_A": 0.034}, "notes_on_the_results": {"warnings": ["The slab of GaN carries a field, by which its levels are put 0.16 eV lower at the interface than in its middle. The values are less sure for that.", "GaN's bare levels, and so the dipole, are those of its partly filled plane, and may be far from a real surface's. So may the line-up, where the crystals hardly bond.", "The joined cell has rearranged, moving an atom of Si in YSi₂ by 3.1 Å, and another search could end elsewhere.", "The crystals have begun to react or mix, and the values include that. These atoms have lost at least half of their shortest bonds to their own crystal, and are bonded to the other: 2 Si of YSi₂ (from Si to N) and 1 Y of YSi₂ (from Si to N)."]}, "run_times": ["structure search with the learned potential PET-MAD and D3 (204 atoms): 485 s on 16 vCPUs (AMD EPYC).", "r²SCAN+rVV10 potentials and edges of a bulk crystal in our DFT code (2 atoms): 6 s on 16 vCPUs (AMD EPYC).", "HSE06 band edges of a bulk crystal in our DFT code (2 atoms): 4 s on 16 vCPUs (AMD EPYC).", "r²SCAN+rVV10 relaxation of a slab in our DFT code, 5 runs (60 to 204 atoms): 51 to 630 s each on 16 vCPUs (AMD EPYC, Intel Xeon).", "r²SCAN+rVV10 single point of a slab in our DFT code, 2 runs (204 atoms): 259 to 662 s each on 60 vCPUs (Intel Xeon).", "r²SCAN+rVV10 single point of a slab in our DFT code, 3 runs (60 to 144 atoms): 23 to 195 s each on 16 vCPUs (AMD EPYC, Intel Xeon)."]}